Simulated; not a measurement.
{"material": "amorphous Si₄₃La₃₇Ta₂₀ oxynitride with 39% N", "family": "silicate, aluminate and oxynitride glasses", "design": {"Al": 0, "Mg": 0, "Sr": 0, "La": 37, "Y": 0, "Sc": 0, "Ta": 20, "Ti": 0, "nitrogen": 39}, "nominal_atomic_percent": {"Si": 16.52, "La": 14.22, "Ta": 7.68, "O": 37.56, "N": 24.01}, "method": "One small cell of this glass, which a learned potential quenched from the melt. r²SCAN in the DFT code relaxed the atoms without spin, in a cell whose volume the potential had set, and HSE06 was run on the result. A gap lies between a cell's highest filled and lowest empty levels at Γ, so tail and defect states count. The formation energy is from the elements' crystals and O₂ and N₂ molecules, with no correction. The quench is many orders of magnitude faster than any real melt's, and the glass has no hydrogen or pores, so a deposited film may be denser or lighter. This composition may crystallise, unmix or lose nitrogen when it is really melted.", "check_against_measurements": "None of these values has been checked against measurements.", "atoms_in_the_cell": {"La": 11, "N": 19, "O": 31, "Si": 14, "Ta": 6}, "shows_crystalline_order": false, "formation_energy_ev_per_atom": -2.464, "r2scan_gap_ev": 3.005, "hse06_gap_ev": 3.859, "relaxation": {"converged": true, "steps": 9, "energy_change_ev": -0.408, "largest_force_left_ev_per_angstrom": 0.063}, "structure_from_the_learned_potential": {"cubic_cell_side_angstrom": 10.502, "positions_angstrom": {"La": [[1.899, 4.926, 2.774], [2.411, 1.968, 7.735], [1.393, 5.911, 9.458], [9.614, 3.913, 6.091], [8.968, 6.562, 3.164], [0.63, 9.847, 9.641], [4.748, 2.403, 4.838], [5.118, 6.094, 6.938], [3.917, 0.831, 0.645], [2.151, 8.5, 5.497], [8.717, 8.037, 6.469]], "N": [[10.448, 1.265, 7.941], [8.105, 2.67, 8.32], [4.232, 5.492, 3.095], [6.249, 0.363, 9.679], [6.227, 10.4, 4.664], [5.773, 1.478, 6.958], [4.968, 5.15, 0.411], [3.782, 8.887, 3.427], [10.296, 3.368, 9.972], [6.11, 10.204, 1.876], [0.137, 1.613, 5.174], [8.094, 5.46, 10.336], [6.948, 5.152, 2.709], [9.082, 0.807, 10.37], [2.225, 9.605, 0.817], [8.371, 0.282, 5.856], [6.404, 2.55, 0.539], [0.504, 2.395, 2.267], [8.306, 1.251, 2.928]], "O": [[8.246, 8.94, 3.734], [2.895, 6.839, 1.231], [6.693, 9.383, 7.431], [2.138, 8.043, 8.686], [6.143, 7.148, 4.433], [9.316, 6.242, 5.352], [3.074, 10.43, 8.618], [3.966, 8.508, 6.858], [5.488, 7.509, 1.749], [9.259, 3.822, 3.872], [9.686, 7.212, 8.845], [4.098, 2.722, 9.445], [1.129, 4.526, 7.411], [3.481, 3.722, 6.409], [1.334, 9.983, 3.516], [8.689, 3.501, 1.464], [7.367, 6.545, 7.812], [4.865, 8.529, 9.248], [7.414, 8.236, 9.749], [3.185, 2.024, 2.966], [2.712, 6.247, 5.979], [2.814, 1.1, 5.432], [1.038, 7.283, 3.268], [5.811, 4.653, 5.178], [2.11, 3.978, 0.627], [1.68, 1.519, 10.271], [1.357, 4.183, 4.898], [10.401, 5.553, 1.197], [5.796, 4.208, 8.539], [0.16, 9.526, 6.521], [3.503, 5.367, 8.707]], "Si": [[7.933, 0.032, 4.119], [6.664, 0.179, 6.333], [6.327, 9.288, 9.086], [1.03, 2.74, 0.6], [10.025, 0.584, 6.399], [5.757, 5.61, 3.844], [8.135, 6.812, 9.239], [9.436, 4.523, 0.388], [9.423, 1.999, 9.144], [9.349, 2.628, 2.782], [3.51, 8.878, 8.371], [4.455, 4.34, 9.505], [2.207, 4.73, 6.175], [4.423, 6.285, 1.591]], "Ta": [[6.735, 4.445, 0.978], [5.667, 8.875, 3.235], [7.385, 0.896, 0.933], [6.328, 2.233, 8.691], [1.568, 1.298, 3.908], [2.265, 8.515, 2.314]]}}, "structure_relaxed_by_dft": {"cubic_cell_side_angstrom": 10.502, "positions_angstrom": {"La": [[1.866, 4.942, 2.76], [2.385, 1.978, 7.704], [1.388, 5.903, 9.465], [9.607, 3.887, 6.066], [8.968, 6.606, 3.134], [0.535, 9.862, 9.586], [4.764, 2.373, 4.737], [5.082, 6.016, 6.977], [3.924, 0.773, 0.635], [2.187, 8.539, 5.512], [8.68, 8.065, 6.395]], "N": [[10.427, 1.278, 7.959], [8.082, 2.633, 8.335], [4.197, 5.541, 3.18], [6.286, 0.42, 9.634], [6.294, 10.311, 4.645], [5.797, 1.493, 6.889], [4.928, 5.088, 0.496], [3.751, 8.942, 3.378], [10.302, 3.376, 9.966], [6.123, 10.187, 1.85], [0.2, 1.649, 5.238], [8.097, 5.469, 10.326], [6.882, 5.13, 2.686], [9.072, 0.83, 10.411], [2.087, 9.554, 0.808], [8.407, 0.328, 5.862], [6.335, 2.528, 0.692], [0.516, 2.421, 2.258], [8.327, 1.238, 2.924]], "O": [[8.488, 8.966, 3.8], [2.899, 6.848, 1.251], [6.705, 9.405, 7.416], [2.18, 7.994, 8.738], [6.209, 7.173, 4.376], [9.353, 6.259, 5.312], [3.022, 10.399, 8.57], [4.0, 8.461, 6.896], [5.507, 7.487, 1.744], [9.234, 3.807, 3.87], [9.692, 7.223, 8.861], [4.076, 2.67, 9.46], [1.136, 4.479, 7.405], [3.483, 3.749, 6.37], [1.316, 9.996, 3.565], [8.679, 3.518, 1.459], [7.364, 6.548, 7.801], [4.873, 8.611, 9.295], [7.44, 8.272, 9.721], [3.184, 2.034, 2.978], [2.683, 6.262, 6.022], [2.867, 1.044, 5.409], [0.931, 7.3, 3.189], [5.844, 4.677, 5.204], [2.122, 3.98, 0.597], [1.687, 1.502, 10.282], [1.348, 4.209, 4.884], [10.416, 5.565, 1.155], [5.788, 4.195, 8.628], [0.187, 9.538, 6.54], [3.495, 5.308, 8.745]], "Si": [[8.005, 0.02, 4.121], [6.694, 0.184, 6.297], [6.349, 9.326, 9.069], [1.045, 2.742, 0.588], [10.054, 0.596, 6.414], [5.752, 5.628, 3.871], [8.135, 6.822, 9.221], [9.431, 4.53, 0.381], [9.41, 1.999, 9.178], [9.363, 2.629, 2.763], [3.517, 8.86, 8.395], [4.423, 4.283, 9.571], [2.191, 4.736, 6.16], [4.416, 6.282, 1.646]], "Ta": [[6.719, 4.434, 0.969], [5.62, 8.895, 3.169], [7.384, 0.942, 0.966], [6.297, 2.208, 8.621], [1.58, 1.298, 3.921], [2.202, 8.507, 2.298]]}}, "run_times": ["a learned potential's quench at 7 K/ps in LAMMPS, 4 melts to a run, 4 runs (400 to 401 atoms): 3,192 to 3,405 s each on 4 vCPUs (AMD EPYC).", "a learned potential's quench of 6 small cells in LAMMPS (78 atoms): 214 s on 4 vCPUs (AMD EPYC).", "r²SCAN relaxation, 6 runs (78 to 81 atoms): 41 to 105 s each on 16 vCPUs (AMD EPYC).", "r²SCAN single point, 6 runs (78 to 81 atoms): 7 to 11 s each on 16 vCPUs (AMD EPYC, Intel Xeon).", "HSE06 single point, 6 runs (78 to 81 atoms): 17 to 25 s each on 16 vCPUs (AMD EPYC, Intel Xeon)."]}